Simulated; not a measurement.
{"formula": "RaNb2O6", "space_group": "P2_1/c", "property": "Bader charges", "method": {"name": "r²SCAN, with Bader's analysis of the density", "program": "our DFT code", "known_error": "In our tests on over 100 crystals, our DFT code's and VASP's mean charges of an element differed by 0.01 e in the median, and by about 0.3 e at most, in perchlorates, where our DFT code's match a calculation with all the electrons."}, "notes": ["Sites are numbered by element in the order of the structure's list, and are given only where an element's atoms differ by 0.05 e or more.", "A Bader charge is not an oxidation state: in a salt it's usually smaller, and in an alloy it also counts how the atoms share the space.", "Our own script averages the atoms' charges, and gives any maximum of the density on a bond between two like atoms of a non-metal or metalloid to those atoms.", "The values leave out spin–orbit coupling.", "The remaining notes are on the crystal's structure and ground state.", "Nearly all the compounds of Ra from which the hull is built are copies of like elements' compounds, so a missing competing phase is likelier than usual.", "In a wide-gap oxide of Ti, V, Nb, Ta, Mo or W, the gap in r²SCAN is typically 0 to 15% below the measured edge of absorption, by our tests."], "structure": {"cell": {"a": 4.015, "b": 6.145, "c": 10.484, "beta": 90.43}, "sites": [["Ra", "2a", 0, 0, 0], ["Nb", "4e", 0.4587, 0.043, 0.3495], ["O", "4e", 0.0003, 0.5741, 0.154], ["O", "4e", 0.4987, 0.6288, 0.6998], ["O", "4e", 0.503, 0.1942, 0.534]], "relaxed_in": "r²SCAN", "starting_structure": "a guess, made by putting other elements into another crystal's structure, with its cell estimated from like compounds, by learned potentials and a fit to DFT's volumes"}, "values": {"mean_charges_e": {"Ra": 1.71, "Nb": 2.85, "O": -1.23}, "charges_of_unlike_sites_e": {"O1": -1.2, "O2": -1.24, "O3": -1.26}, "mean_basin_volumes_Å3": {"Ra": 26.3, "Nb": 9.3, "O": 14.1}}, "ground_state": {"method": "r²SCAN", "program": "our DFT code", "energy_above_hull_meV_per_atom": 0, "magnetic_order": "none"}, "run_times": {"this_property": ["Our DFT code, r²SCAN single point with Bader charges (18 atoms, 150 k-points): 14 s on 16 vCPUs (Intel Xeon)."]}}